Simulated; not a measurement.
{"what": "One He atom of 12 eV hits bare Si(100), with buckled dimers (p(2×2)), along the normal, as an ion from a plasma would", "aimed_at": "point 1 of an evenly scattered sequence", "series": "Other records change one of the energy, the projectile, the angle, the aim and the surface.", "method": "Born–Oppenheimer dynamics on r²SCAN forces from plane-wave PAW DFT in VASP, at a cutoff of 400 eV, with the PAW files Si_GW, H_GW and He_GW, the Γ point, Gaussian smearing of 0.08 eV and no dipole correction. Our script moved the atoms by velocity Verlet, with a varying time step. The slab was relaxed in r²SCAN, to forces of 0.04 eV/Å, and starts at rest, with no thermal or zero-point motion. The He arrives as a neutral atom with 12 eV far from the surface, and stands for an ion that has been neutralised on its way in. The atoms at the slab's back are on weak springs, with friction and a mass of at least 16 daltons, so that they take up the shock as a deep solid would. Atoms over 6.1 Å to the side of the first contact have a weaker friction, which takes up what would have spread sideways, unless the projectile has touched them or they're off their sites. Spin-polarised states are tried as atoms come loose. They're also tried every 70 steps while a bond is broken. If a trial's state is lower, and the atom or group that gains the moment is loose, that gets the difference back as motion, having been pulled back by too high a state. Otherwise the difference is lost. Whatever comes clear of the slab is taken out of the cell, and its energy is corrected for the rest of its way by calculating it and the slab apart. The run ends 60 fs after the last atom had 1 eV or was on its way out, or at a limit of time or steps. It goes on for up to 510 fs after the hardest collision while a halogen, or a projectile heavier than He, is driven in and most of the energy is potential, since it may then rebound. If a bond has changed, an atom other than H is over 2 Å from its place, or the slab has gained or lost an atom, it's then relaxed with its back held, which is a sudden quench.", "surface": "The slab was cut from the bulk crystal, with 7 atomic layers and an H-capped back. The lowest 2 layers and their H are held. The p(2×2) buckling stands in for the real face's closely related c(4×2). For this impact it was repeated sideways, to 2 times the area and thickened by 2.7 Å of its crystal. The cell is Si₁₄₄H₃₂, over 236 Å², and 11.9 Å thick. Here only 64 atoms count as its back, and the rest are free.", "known_errors": "This is one trajectory, and no yield or mean. The first collision changes smoothly with the aim and the energy, but what leaves and what damage stays can change wholly with a shift of a few tenths of an Å, as a real surface's vibrations would bring. The surface is undamaged, where one under a plasma is soon disordered. The electrons stay in their ground state, so an ion's neutralisation energy and any heating of the electrons are left out. Along the part of its path that lies no more than 1 Å outside the slab, Lindhard and Scharff's formula puts the projectile's loss to them at 0.8 eV (6% of its energy), which is only a rough guide for so slow an atom. The usual cells' sizes and frictions were tested with the learned potential NEP89 and a ZBL repulsion, on 780 impacts of Ar at 25 to 75 eV on 13 surfaces, against cells of about 800 to 1,500 atoms, which for the amorphous ones were wider but no deeper. The projectile's fate was the same in 97%, and the energy that it kept differed by a mean 0.4% of the impact's. Where either cell lost an atom off its top, both lost as many in about 70%. The counts of broken bonds differed by 28% of their mean. This sort of impact hasn't been checked against measurements.", "depths": "Depths count down from the host's top, which is the highest atom of its own elements in the slab at rest, outside any loose molecule, and are negative above that. Bonds are judged by distance.", "first_atoms_near_the_line_of_flight_in_r²SCAN": [{"atom": "Si", "depth_Å": 0.0, "off_the_line_by_Å": 1.79, "bonded_to": "3 Si", "its_shortest_bond_Å": 2.32}, {"atom": "Si", "depth_Å": 1.43, "off_the_line_by_Å": 0.84, "bonded_to": "4 Si", "its_shortest_bond_Å": 2.33}, {"atom": "Si", "depth_Å": 2.67, "off_the_line_by_Å": 1.49, "bonded_to": "4 Si", "its_shortest_bond_Å": 2.38}, {"atom": "Si", "depth_Å": 4.08, "off_the_line_by_Å": 1.92, "bonded_to": "4 Si", "its_shortest_bond_Å": 2.37}], "outcome_in_r²SCAN": "The He is reflected, and keeps 8.73 eV (72.7% of its energy). Nothing else leaves within 110 fs. No bond is left broken or new.", "the_trajectory_in_r²SCAN": {"fs": 110, "steps": 94, "the_projectile's_greatest_depth_Å": 1.41, "its_closest_approaches_Å": {"Si": 1.31}, "what_came_clear": [{"what": "He", "through": "the top", "clear_after_fs": 48, "kinetic_energy_far_away_eV": 8.73, "degrees_from_the_normal": 24, "turned_by_degrees": 156, "cost_of_the_rest_of_its_way_when_taken_out_eV": 0.0}], "greatest_kinetic_energy_of_one_of_the_slab's_atoms_eV": {"Si": {"in_the_trajectory": 0.84, "from_a_head-on_collision_of_two_free_atoms": 5.24}}, "where_the_energy_is_at_the_end_eV": {"the_motion_of_all_that_left": 8.73, "the_motion_of_all_that_stayed": 1.58, "potential_energy": 1.59, "taken_up_by_friction": 0.06, "lost_by_the_total's_error": 0.04}, "some_steps": {"columns": ["fs", "the projectile's depth, Å", "its kinetic energy, eV", "its nearest atom, Å", "the slab's kinetic energy, eV", "the potential energy, eV"], "rows": [[0.5, -2.42, 11.93, "Si 3.01", 0.0, 0.07], [3.3, -1.77, 11.73, "Si 2.52", 0.0, 0.27], [6.0, -1.12, 11.17, "Si 2.13", 0.0, 0.83], [8.9, -0.48, 10.05, "Si 1.92", 0.02, 1.93], [11.9, 0.15, 8.71, "Si 1.57", 0.07, 3.21], [15.2, 0.74, 7.27, "Si 1.32", 0.23, 4.48], [18.8, 1.19, 6.16, "Si 1.60", 0.55, 5.27], [22.6, 1.4, 5.37, "Si 1.34", 0.93, 5.65], [28.7, 1.15, 4.42, "Si 1.32", 1.54, 5.99], [35.2, 0.28, 6.84, "Si 1.87", 1.81, 3.29], [41.9, -0.91, 8.57, "Si 2.48", 1.52, 1.85], [48.2, -2.1, 8.73, "Si 3.42", 1.36, 1.86], [88.7, null, null, null, 1.32, 1.89]]}}, "the_hardest_collision": {"about": "The step with the greatest force on the projectile, before anything had left. Its potential energy counts from the slab at rest and the projectile far away, and is a single point in each method on r²SCAN's structures. ", "fs": 28.7, "depth_Å": 1.15, "nearest_atom": "Si", "distance_Å": 1.32, "r²SCAN_force_eV_per_Å": 10.0, "the_projectile's_kinetic_energy_eV": 4.42, "potential_energy_eV": {"r²SCAN": 5.99, "r²SCAN+rVV10": 5.95, "PBEsol": 5.63, "RPBE": 6.19}, "the_methods'_spread": "0.56 eV, which is 5% of the impact's energy", "potential_energy_in_tests_eV": {"r²SCAN with more k-points": 6.01}}, "starting_structure": {"about": "36 atoms at and beneath the first contact, relaxed in r²SCAN. All places are in Cartesian Å, with x and y from the aim, and z from the host's top. The line of flight crosses x = y = 0 at z = 1.99.", "cell": [[10.872, 10.872, 0.0], [-10.872, 10.872, 0.0], [0.0, 0.0, 25.9]], "r²SCAN_gap_on_these_k-points_eV": 0.43, "atoms": ["Si -1.78 -0.08 0.00", "Si -0.88 4.45 -0.01", "Si 4.55 -0.98 -0.01", "Si -4.76 -2.54 -0.70", "Si 0.69 2.89 -0.71", "Si 2.09 -3.95 -0.71", "Si -3.34 1.48 -0.71", "Si -0.12 0.83 -1.43", "Si -2.70 -1.73 -1.43", "Si 2.74 3.70 -1.44", "Si 2.91 -1.90 -1.45", "Si -2.53 3.54 -1.45", "Si 0.04 -4.76 -1.45", "Si -5.40 0.67 -1.45", "Si 5.47 0.67 -1.45", "Si -1.33 -3.25 -2.67", "Si 1.39 -0.53 -2.67", "Si 4.11 2.19 -2.68", "Si -1.32 2.18 -2.98", "Si -4.04 -0.53 -2.98", "Si 1.39 4.90 -2.98", "Si 4.11 -3.25 -2.98", "Si 0.05 -1.92 -4.08", "Si 2.73 0.85 -4.08", "Si -2.71 -4.59 -4.08", "Si -2.66 0.81 -4.31", "Si 0.01 3.57 -4.31", "Si 2.77 -4.63 -4.31", "Si -1.27 -0.59 -5.55", "Si 1.41 2.17 -5.55", "Si 1.37 -3.23 -5.55", "Si 4.05 -0.48 -5.55", "Si -4.06 2.20 -5.55", "Si 0.05 0.81 -6.90", "Si -2.65 -1.92 -6.90", "Si 2.73 -1.87 -6.91"]}, "run_times": ["r²SCAN relaxation in VASP (176 atoms): 1,310 s on 32 vCPUs (Intel Xeon).", "single points of a free atom or molecule in VASP, in several spin states (r²SCAN) (1 atoms): 33 s on 16 vCPUs (AMD EPYC).", "a leg of a r²SCAN trajectory in VASP (177 atoms): 6,159 s on 32 vCPUs (AMD EPYC).", "single points in VASP (r²SCAN, r²SCAN+rVV10, PBEsol, RPBE), 2 runs (176 to 177 atoms): 286 to 326 s each on 32 vCPUs (AMD EPYC, Intel Xeon).", "single points of a free atom or molecule in VASP, in several spin states (r²SCAN, r²SCAN+rVV10, PBEsol, RPBE) (1 atoms): 79 s on 16 vCPUs (AMD EPYC).", "r²SCAN single point in VASP, with Bader's charges by critic2 (176 atoms): 283 s on 32 vCPUs (AMD EPYC).", "single point in VASP (r²SCAN), 2 runs (176 to 177 atoms): 382 to 540 s each on 32 vCPUs (Intel Xeon)."]}